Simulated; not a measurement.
{"formula": "K3LiOs2O9", "space_group": "P6_3/mmc", "property": "magnetic ordering temperature, exchange couplings and magnons", "method": {"name": "r²SCAN linear response, with a classical Monte Carlo", "program": "The DFT code and UppASD 6.0.2"}, "notes": ["These values belong to the calculated collinear order, which may well not be the real one, and another order would have others.", "The spins are turned slightly, with all the electrons free to relax, and the energy is mapped on E = −Σ J e·e over pairs of unit vectors, so a positive J favours parallel spins.", "The Curie–Weiss temperature is much rougher than an ordering temperature, and can have the wrong sign where couplings compete.", "A coupling's neighbours are the number of such pairs that an atom of its first site has, on average.", "An element's sites are numbered as they come in the structure.", "The values leave out spin–orbit coupling.", "The remaining notes are on the crystal's structure and ground state.", "Without a U, r²SCAN can turn an insulating oxide or halide with moments into a metal.", "The magnetic orders were compared without spin–orbit coupling, which is strong on Os, and can change which is lowest.", "r²SCAN can give a metal moments that are too large, or that the real one lacks, and can choose the wrong order."], "caution": "Some of these results are doubtful; see the notes after them.", "values": {"curie_temperature_K": 172, "mean_field_temperature_K": 480, "curie_weiss_temperature_K": 480, "model_keeps_the_order": true, "magnon_bandwidth_meV": 523, "spin_wave_stiffness_meV_Å2": 278, "exchange_stiffness_pJ_per_m": 1.1, "mean_spins_with_what_they_induce_μB": {"Os": 1.0}, "chief_couplings": [{"pair": "Os–Os", "distance_Å": 2.88, "neighbours": 1, "J_meV": 83.2}, {"pair": "Os–Os", "distance_Å": 5.23, "neighbours": 3, "J_meV": 17.9}, {"pair": "Os–Os", "distance_Å": 5.83, "neighbours": 6, "J_meV": -0.8}]}, "structure": {"cell": {"a": 5.83, "c": 13.772}, "sites": [["K", "2b", 0, 0, 0.25], ["K", "4f", "1/3", "2/3", 0.1037], ["Li", "2a", 0, 0, 0], ["Os", "4f", "1/3", "2/3", 0.6455], ["O", "6h", 0.528, 0.056, 0.25], ["O", "12k", 0.1773, 0.3546, 0.5846]], "relaxed_in": "r²SCAN", "starting_structure": "a guess, made by putting other elements into another crystal's structure, and relaxing or resizing it with learned potentials"}, "ground_state": {"method": "r²SCAN", "program": "dft", "energy_above_hull_meV_per_atom": 0, "magnetic_order": "ferromagnetic"}, "notes_on_the_results": {"notes": ["An oxide or a halide without a gap is often a false metal, whose couplings can be far from the real crystal's.", "In this calculation it is a metal. The moment on O2 (0.12 μB) counts as induced, and not as a spin. Induced moments are by Hirshfeld's partitioning.", "All of one atom's couplings add up to: Os +124 meV. The model fades them out between 12 and 24 Å, and each sum is of the faded ones, though the chief couplings are given whole.", "In the model this order is stable against every small turn, so no spiral, canting or other order lies lower.", "Moments this small change their size as they turn, which the model leaves out, so the temperatures may be wrong by a factor of two or more.", "The magnons are from linear spin-wave theory without anisotropy. Their stiffness is the geometric mean of three principal values that run from 160 to 870 meV Å². The higher magnons would be broadened by the electrons' spin flips. The model holds these small moments at a fixed size, so its magnons may be far off.", "The response is on a k-mesh of 324 points, with a smearing of 0.1 eV.", "A metal's distant couplings converge slowly. In our test on 142 metals of up to 16 atoms, by the force theorem, a k-mesh 1.5 times as fine, with the couplings faded out by 36 Å, changed the mean-field temperature by a median 1%. It changed those stiffnesses and magnon speeds that we would give as values by a median 3%, and one in ten by over 14%, and it reversed the order's stability against small turns in 9 of the metals.", "The remaining notes are on the crystal's structure and ground state.", "The Os ions lie on a symmetry axis and, by a rough count from the net moment, may have their d level partly filled. Uniform strains that split it led to no clearly lower state, but no run started from a Jahn–Teller distortion that alternates from ion to ion. So r²SCAN could have missed a gap that needs such a distortion, or an order of the orbitals or charges.", "The ground state's Fermi level lies about 0.5 eV above a gap of about 1.0 eV, with 4 electrons between them for every 30 atoms."]}, "run_times": {"this_property": ["r²SCAN single point (30 atoms, 50 k-points, spin-polarised, light settings): 10 s on 4 vCPUs (AMD EPYC).", "r²SCAN single point with exchange couplings (30 atoms, 324 k-points, spin-polarised): 9.6 min on 16 vCPUs (Intel Xeon).", "UppASD, classical Heisenberg Monte Carlo temperature scan with the model's ground state and spin waves (4 spins and 1,132 couplings per cell, supercells of some thousands of spins): 2.9 min on 2 vCPUs (AMD EPYC).", "Together these used 2.7 vCPU-hours."]}}